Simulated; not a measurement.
{"subject": "Segregation of F to the Σ3 (111)[1-10] symmetric tilt boundary of Cu (fcc)", "series": ["Guests at the Σ3 (111)[1-10] symmetric tilt boundary of Cu (fcc), in which the guest changes", "F at the grain boundaries of Cu (fcc), in which the boundary changes", "F at the Σ3 (111)[1-10] symmetric tilt boundary of fcc metals, in which the host changes"], "method": "Plane-wave PAW r²SCAN, at a cutoff of 570 eV, with no spin–orbit coupling, zero-point energy or entropy. The periodic cell has 144 sites and one guest for every 0.66 nm² of the boundary, 8.8 Å from its images. Its size is fixed, and its second boundary, whose atoms are held, is 12.4 Å away. The learned potential PET-MAD proposed forms at the boundary from 33 starts. r²SCAN relaxed 8 of those forms, mostly the likeliest to be lowest. The perfect crystal, in a cell of 108 sites, was searched likewise. The starts had the guest both on sites and in holes, and an atom that it replaces goes to the perfect crystal. A guest beside a vacancy wasn't tried, and a large one may lie lower there. Relaxations ran to 0.015 eV/Å, looser than the program's default, on 6 k-points with a Gaussian smearing of 0.25 eV. Each energy is a single point on 35 k-points, at a smearing of 0.15 eV, with a search for lower electronic states, extrapolated to no smearing. In those the program solves a few k-points and interpolates to the rest, which isn't its default, and the search's trials take a coarser mesh. The other cells' meshes are about as dense. The other methods are such single points on r²SCAN's lowest structures, scaled to their own volume of Cu: PBEsol (510 eV, lengths × 0.9964) and RPBE (510 eV, lengths × 1.0269). Neighbours are an element's atoms up to 1.25 times as far as its nearest. A segregation energy is a form's energy less that of the guest's lowest form in the perfect crystal, so a negative one means that the boundary binds it. Whether the guest would dissolve or precipitate isn't tested.", "known_errors": "In our tests on 14 cases in metals, twice the area moved the lowest segregation energy by 0.04 eV on average (6% of the mean size, and at most 0.20 eV), and the change in the work of separation by 0.05 eV on average (5% of the mean size, and at most 0.39 eV). Harder searches on other potentials found a form over 0.05 eV lower, in the bulk or at the boundary, in none of 40 random cases, and on the faces in 1 of 40.", "lab_check": "This sort missed its lab check, of segregation energies in metals. Differences between guests' enthalpies in one metal were off by 0.43 eV, or 139% of their measured size. The median of three of our higher-energy boundaries stood for a polycrystal. Ours is the lowest site's energy at 0 K, while a measurement is made hot, and averages over many sites.", "clean_boundary": {"method": "r²SCAN", "crystal": "fcc", "sigma": 3, "disorientation_deg": 60.0, "energy_J_m2": 0.024, "excess_volume_A": -0.0, "work_of_separation_J_m2": 3.15, "roomiest_hole_radius_A": 1.79, "roomiest_hole_radius_in_the_bulk_A": 1.79, "repeat_in_coincidence_cells": 1, "found_by": "A search of 3,379 trials on interatomic potentials, ranked by the learned PET-MAD, varied the grains' slide, the boundary's number of atoms and its repeat, at the crystal's composition. r²SCAN relaxed the lowest candidates, and this is the lowest of those that ended soundly, or the simplest that ties with it."}, "in_the_perfect_crystal": [{"form": "in place of Cu", "r²SCAN": {"site_without_the_guest": {"neighbours": "12 Cu at a mean 2.53 Å", "Voronoi_volume_A3": 11.4}, "guest_off_that_site_A": 0.41, "guest_to_neighbours_A": {"Cu": [2.27, 2.3, 2.31, 2.34, 2.56, 2.56, 2.62, 2.62, 2.81, 2.83, 2.84]}, "guest_Voronoi_volume_A3": 11.7, "largest_move_of_the_host_A": 0.05, "guest_Bader_charge_e": -0.75}}, {"form": "interstitial", "r²SCAN": {"nearest_site_of_the_clean_cell_A": 1.54, "guest_to_neighbours_A": {"Cu": [1.92, 1.92, 1.93, 1.93]}, "guest_Voronoi_volume_A3": 9.8, "largest_move_of_the_host_A": 0.38, "guest_Bader_charge_e": -0.76, "above_the_lowest_eV": 0.9}}], "at_the_boundary": [{"form": "in place of Cu, 2.1 Å from the plane", "such_places_per_nm2": 36.13, "r²SCAN": {"site_without_the_guest": {"neighbours": "12 Cu at a mean 2.53 Å", "Voronoi_volume_A3": 11.4}, "guest_off_that_site_A": 0.44, "guest_to_neighbours_A": {"Cu": [2.28, 2.29, 2.31, 2.32, 2.57, 2.58, 2.6, 2.61, 2.83, 2.84, 2.85]}, "guest_Voronoi_volume_A3": 11.7, "largest_move_of_the_host_A": 0.07, "guest_Bader_charge_e": -0.75, "segregation_energy_eV": 0.0}}, {"form": "in place of Cu, on the plane", "such_places_per_nm2": 18.06, "r²SCAN": {"site_without_the_guest": {"neighbours": "12 Cu at a mean 2.53 Å", "Voronoi_volume_A3": 11.4}, "guest_off_that_site_A": 0.4, "guest_to_neighbours_A": {"Cu": [2.28, 2.28, 2.31, 2.31, 2.59, 2.6, 2.62, 2.66, 2.66]}, "guest_Voronoi_volume_A3": 11.7, "largest_move_of_the_host_A": 0.05, "guest_Bader_charge_e": -0.75, "segregation_energy_eV": 0.01}}, {"form": "interstitial, 0.9 Å from the plane", "such_places_per_nm2": 36.13, "r²SCAN": {"nearest_site_of_the_clean_cell_A": 1.7, "guest_to_neighbours_A": {"Cu": [2.02, 2.02, 2.02, 2.09, 2.09, 2.09]}, "guest_Voronoi_volume_A3": 8.7, "largest_move_of_the_host_A": 0.32, "guest_Bader_charge_e": -0.8, "segregation_energy_eV": 0.82}}, {"form": "interstitial, 1.5 Å from the plane", "such_places_per_nm2": 36.13, "r²SCAN": {"nearest_site_of_the_clean_cell_A": 1.47, "guest_to_neighbours_A": {"Cu": [1.92, 1.93, 1.93, 1.93]}, "guest_Voronoi_volume_A3": 9.8, "largest_move_of_the_host_A": 0.44, "guest_Bader_charge_e": -0.76, "segregation_energy_eV": 0.92}}, {"form": "interstitial, 2.6 Å from the plane", "such_places_per_nm2": 36.13, "r²SCAN": {"nearest_site_of_the_clean_cell_A": 1.51, "guest_to_neighbours_A": {"Cu": [1.92, 1.93, 1.93, 1.93]}, "guest_Voronoi_volume_A3": 9.8, "largest_move_of_the_host_A": 0.41, "guest_Bader_charge_e": -0.76, "segregation_energy_eV": 0.96}}, {"form": "interstitial, 0.3 Å from the plane", "such_places_per_nm2": 36.13, "r²SCAN": {"nearest_site_of_the_clean_cell_A": 1.49, "guest_to_neighbours_A": {"Cu": [1.92, 1.92, 1.92, 2.0]}, "guest_Voronoi_volume_A3": 9.7, "largest_move_of_the_host_A": 0.44, "guest_Bader_charge_e": -0.77, "segregation_energy_eV": 1.0}}], "lowest_form": {"segregation_energy_eV": {"r²SCAN": 0.0, "PBEsol": 0.0, "RPBE": 0.0}, "agreement": "In r²SCAN, PBEsol and RPBE the value is within 0.05 eV of zero."}, "cohesion": {"method": "The cell is parted at the weakest cut that was found for the clean boundary (others may be as weak) by 13 Å of vacuum, with a dipole correction, and relaxed. The change in the work of separation is the guest's energy on the faces less that in its lowest form at the boundary (Rice and Wang's measure), so a positive one strengthens it and a negative one embrittles it. This is ideal brittle parting, with no plasticity, and it matters only as far as the guest gathers there. r²SCAN relaxed 4 of the potential's forms on the faces.", "lab_check": "This sort passed its lab check, of the sign of a guest's effect on cohesion in metals. Most of those measurements are loose, and the size of the change is unchecked.", "with_the_guest_in_its_lowest_form_on_or_just_under_either_face": {"form": "added, 1.4 Å beyond the outermost plane of a face", "r²SCAN": {"guest_to_neighbours_A": {"Cu": [2.05, 2.05, 2.05]}, "largest_move_of_the_host_A": 0.11, "guest_Bader_charge_e": -0.72, "change_in_work_function_eV": 0.21, "segregation_energy_eV": -2.43}, "change_in_work_of_separation_eV_per_guest": {"r²SCAN": -2.43, "PBEsol": -2.49, "RPBE": -2.23}, "at_this_coverage": {"r²SCAN": {"J_m2": -0.59, "percent_of_the_clean_work": -18.6}}, "agreement": "The methods agree on the sign. In r²SCAN, PBEsol and RPBE it lowers the work of separation of the boundary. They span 0.26 eV, or 10% of the largest."}, "with_the_guest_left_where_that_cut_finds_it": {"form": "1.4 Å beyond the outermost plane of a face, with one Cu site left empty 2.2 Å away", "r²SCAN": {"site_without_the_guest": {"neighbours": "9 Cu at a mean 2.52 Å"}, "guest_off_that_site_A": 2.2, "guest_to_neighbours_A": {"Cu": [1.94, 1.94]}, "largest_move_of_the_host_A": 0.08, "guest_Bader_charge_e": -0.72, "change_in_work_function_eV": 0.25, "segregation_energy_eV": -1.73}, "change_in_work_of_separation_eV_per_guest": {"r²SCAN": -1.73, "PBEsol": -1.75, "RPBE": -1.71}, "at_this_coverage": {"r²SCAN": {"J_m2": -0.42, "percent_of_the_clean_work": -13.2}}, "agreement": "The methods agree on the sign. In r²SCAN, PBEsol and RPBE it lowers the work of this parting, which isn't the easiest. They span 0.04 eV, or 2% of the largest."}}, "structure": {"about": "The lowest form at the boundary, relaxed in r²SCAN, in Å, from the guest outwards. The boundary is normal to z.", "cell": [[7.585, -4.379, 0.0], [7.585, 4.379, 0.0], [0.0, 0.0, 24.772]], "atoms": "F 0.00 0.00 0.00; Cu -2.26 -0.18 -0.23; Cu -0.97 2.06 -0.23; Cu -0.97 -0.92 1.89; Cu 0.32 1.31 1.88; Cu -0.95 0.56 -2.32; Cu -0.96 -2.39 -0.23; Cu 1.60 2.04 -0.23; Cu 1.59 -0.91 1.86; Cu 0.32 -1.64 -2.29; Cu 1.58 0.56 -2.29; Cu 1.58 -2.36 -0.22; Cu 2.84 -0.17 -0.22; Cu -2.24 1.30 1.86; Cu -2.21 -1.63 -2.29; Cu 0.32 2.74 -2.29; Cu 0.31 -3.09 1.84; Cu 2.84 1.29 1.84; Cu 0.31 -0.17 3.91; Cu 2.84 -1.63 -2.28; Cu -3.49 2.02 -0.22; Cu -3.48 -0.89 1.85; Cu -0.96 3.48 1.85; Cu -3.47 0.56 -2.29; Cu -2.21 2.74 -2.29; Cu -3.48 -2.37 -0.22; Cu -2.22 -3.09 1.85; Cu -2.22 -0.17 3.92; Cu -0.96 2.02 3.92; Cu -0.95 -0.91 -4.35; Cu 0.32 1.29 -4.35; Cu -0.95 -3.82 -2.29; Cu 4.10 -0.89 1.85; Cu -0.95 -2.37 3.92; Cu 1.58 2.02 3.92; Cu 1.58 -0.90 -4.34; Cu 4.10 0.55 -2.29; Cu -4.74 -0.17 -0.22; Cu 1.57 -2.36 3.92; Cu 2.84 -0.17 3.92; Cu -2.22 1.29 -4.36; Cu -4.76 1.29 1.85; Cu 0.32 -3.10 -4.35; Cu 2.85 1.29 -4.35; Cu 5.37 -0.18 -0.22; Cu -4.75 -1.63 -2.29; Cu -3.49 2.02 3.92; Cu -3.48 -0.91 -4.35; Cu -0.95 3.48 -4.35; Cu -3.48 -2.36 3.92; Cu -2.22 -3.10 -4.35; Cu 4.11 -0.91 -4.35; Cu -0.95 0.55 5.98; Cu -4.75 -0.17 3.91; Cu 0.32 -1.63 5.98; Cu 1.58 0.56 5.98; Cu -6.01 -0.90 1.85; Cu 0.32 -0.18 -6.41; Cu -6.01 0.56 -2.29; Cu -4.74 1.29 -4.35; Cu -2.21 -1.63 5.98; Cu 0.32 2.74 5.98; Cu 5.37 -0.17 3.91; Cu -2.21 -0.18 -6.41; Cu -0.94 2.01 -6.41; Cu 2.84 -1.63 5.98; Cu -0.94 -2.37 -6.41; Cu 1.59 2.01 -6.41; Cu -3.47 0.56 5.98; Cu -2.21 2.74 5.98; Cu 1.59 -2.37 -6.41; Cu 2.85 -0.18 -6.41; Cu -0.95 -3.82 5.98; Cu -7.26 -0.17 -0.22; Cu 4.11 0.56 5.98; Cu -6.00 -0.90 -4.35; Cu -3.47 2.01 -6.42; Cu -3.47 -2.37 -6.42; Cu -4.74 -1.63 5.98; Cu -4.73 -0.18 -6.42; Cu -0.94 -0.91 8.04; Cu 0.32 1.28 8.04; Cu 1.58 -0.91 8.04; Cu -7.27 -0.17 3.92; Cu 5.38 -0.18 -6.42; Cu -2.21 1.28 8.04; Cu -6.00 0.56 5.98; Cu -0.94 0.55 -8.47; Cu 0.32 -3.10 8.04; Cu 2.85 1.28 8.04; Cu 0.33 -1.64 -8.47; Cu 1.59 0.55 -8.47; Cu -3.47 -0.91 8.04; Cu -0.94 3.47 8.04; Cu -2.21 -3.09 8.04; Cu -2.20 -1.64 -8.47; Cu 0.33 2.74 -8.47; Cu 4.11 -0.91 8.04; Cu 2.85 -1.64 -8.47; Cu -3.47 0.55 -8.48; Cu -2.20 2.74 -8.48; Cu -0.94 -3.83 -8.47; Cu -4.74 1.28 8.04; Cu 4.12 0.55 -8.47; Cu -7.26 -0.18 -6.42; Cu -4.73 -1.64 -8.47; Cu -6.00 -0.91 8.04; Cu 0.32 -0.18 10.10; Cu -2.21 -0.18 10.10; Cu -0.94 2.01 10.10; Cu -5.99 0.55 -8.47; Cu -0.94 -2.37 10.10; Cu 1.59 2.01 10.10; Cu 1.59 -2.37 10.10; Cu 2.85 -0.18 10.10; Cu -0.93 -0.92 -10.54; Cu 0.33 1.27 -10.54; Cu 1.60 -0.92 -10.54; Cu -2.20 1.27 -10.54; Cu -3.47 2.01 10.10; Cu -3.47 -2.37 10.10; Cu 0.33 -3.10 -10.54; Cu 2.86 1.27 -10.54; Cu -3.46 -0.92 -10.54; Cu -0.93 3.46 -10.54; Cu -4.74 -0.18 10.10; Cu -2.20 -3.10 -10.54; Cu 4.12 -0.92 -10.54; Cu 5.38 -0.18 10.10; Cu -4.73 1.27 -10.54; Cu -5.99 -0.92 -10.54; Cu -0.94 0.55 12.16; Cu 0.33 -1.64 12.17; Cu 1.59 0.55 12.17; Cu -7.26 -0.18 10.10; Cu -2.20 -1.64 12.16; Cu 0.33 2.74 12.16; Cu 2.85 -1.64 12.16; Cu -3.47 0.55 12.16; Cu -2.20 2.74 12.16; Cu -0.94 -3.83 12.16; Cu 4.12 0.55 12.16; Cu -4.73 -1.64 12.16; Cu -6.00 0.55 12.17"}, "run_times": ["relaxations with the learned potential PET-MAD, which propose the guest's sites, 3 runs (108 to 144 atoms): 140 to 228 s each on 16 vCPUs (AMD EPYC, Intel Xeon).", "r²SCAN relaxation, 5 runs (108 to 109 atoms): 110 to 409 s each on 8 vCPUs (AMD EPYC).", "r²SCAN single point, with a search for lower electronic states, in the DFT code, 5 runs (108 to 145 atoms): 37 to 58 s each on one H100.", "r²SCAN single point, with a search for lower electronic states, in the DFT code, 9 runs (109 to 145 atoms): 39 to 98 s each on one H200.", "PBEsol stresses of the perfect crystal, for its lattice, in the DFT code (1 atoms): 4 s on 16 vCPUs (AMD EPYC).", "PBEsol single point, with a search for lower electronic states, in the DFT code, 3 runs (108 to 144 atoms): 25 to 41 s each on one H100.", "RPBE stresses of the perfect crystal, for its lattice, in the DFT code (1 atoms): 5 s on 16 vCPUs (AMD EPYC).", "RPBE single point, with a search for lower electronic states, in the DFT code, 4 runs (108 to 144 atoms): 25 to 47 s each on one H100.", "r²SCAN relaxation, 5 runs (144 to 145 atoms): 11 to 19 s each on one H100.", "r²SCAN relaxation, 11 runs (144 to 145 atoms): 12 to 20 s each on one H200.", "PBEsol single point, with a search for lower electronic states, in the DFT code, 4 runs (144 to 145 atoms): 27 to 40 s each on one H200.", "RPBE single point, with a search for lower electronic states, in the DFT code, 3 runs (144 to 145 atoms): 29 to 43 s each on one H200."]}